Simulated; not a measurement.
{"formula": "CoAl2S4", "space_group": "Fd-3m", "property": "Bader charges", "method": {"name": "r²SCAN, with Bader's analysis of the density", "program": "our DFT code", "known_error": "In our tests on over 100 crystals, our DFT code's and VASP's mean charges of an element differed by 0.01 e in the median, and by about 0.3 e at most, in perchlorates, where our DFT code's match a calculation with all the electrons."}, "notes": ["A Bader charge is not an oxidation state: in a salt it's usually smaller, and in an alloy it also counts how the atoms share the space.", "Our own script averages the atoms' charges, and gives any maximum of the density on a bond between two like atoms of a non-metal or metalloid to those atoms.", "The remaining notes are on the crystal's structure and ground state.", "r²SCAN can choose the wrong magnetic order, or give one to a crystal that really has none."], "caution": "The crystal's structure or ground state is in some doubt; see the notes after the results.", "structure": {"origin_choice": 2, "cell": {"a": 9.968}, "sites": [["Co", "8a", 0.125, 0.125, 0.125], ["Al", "16d", 0.5, 0.5, 0.5], ["S", "32e", 0.2582, 0.2582, 0.2582]], "relaxed_in": "r²SCAN", "starting_structure": "a guess, made by putting other elements into another crystal's structure, and relaxing or resizing it with learned potentials"}, "values": {"mean_charges_e": {"Co": 0.98, "Al": 2.37, "S": -1.43}, "mean_basin_volumes_Å3": {"Co": 13.2, "Al": 4.6, "S": 25.4}}, "ground_state": {"method": "r²SCAN", "program": "our DFT code", "energy_above_hull_meV_per_atom": 0, "magnetic_order": "antiferromagnetic"}, "notes_on_the_results": {"notes": ["The remaining notes are on the crystal's structure and ground state.", "Without a U, the gap in r²SCAN of a compound with moments on an open d shell can be several times too narrow."]}, "run_times": {"this_property": ["Our DFT code, r²SCAN single point with Bader charges (28 atoms, 96 k-points, spin-polarised): 48 s on 16 vCPUs (AMD EPYC)."]}}